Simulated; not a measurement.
{"property": "nucleation of a metal on a surface: a small cluster, flat against heaped", "metal": "Mo", "atoms": 4, "substrate": "bare GaN(10-10)", "series": ["Mo clusters on bare GaN(10-10), by the number of atoms", "Clusters of 4 atoms on bare GaN(10-10), by the metal", "Clusters of 4 Mo atoms, by the substrate"], "slab": "The slab was cut from the bulk crystal, with 4 bilayers and a bare, relaxed back. The lowest 2 are held. Its cell has 96 atoms.", "method": "Plane-wave PAW DFT, with a dipole correction, a 2×2 k-mesh and 0.03 eV of Gaussian smearing, from which the energies are extrapolated to none. r²SCAN+rVV10 (cutoff 510 eV) chose the structures. PBEsol (510 eV) and rev-vdW-DF2 (510 eV) relaxed those again wherever they give a value, with no wider search. All are on r²SCAN+rVV10's lattice. HSE06+D3(BJ) (510 eV) gives single points on r²SCAN+rVV10's structures. In the DFT code each final energy had a search for lower electronic states with collinear spins, which doesn't try every magnetic order. There is no spin–orbit, zero-point or thermal term, and no vibrations were calculated. The free atom is in each method's lowest state, which needn't be the real atom's.", "search": "The learned potentials PET-MAD-S v1.6.0 and PET-OMat-S v1.0.0 (with D3) and a third one relaxed 450 random, grown and altered starts, and any that split or came within 4.3 Å of its periodic image was dropped. r²SCAN+rVV10 at 450 eV on a 1×1 k-mesh shifted off Γ began to relax 20 of their low structures, and went on with 6, of which 4 had the full settings. A potential also chose some of the relaxations' steps, but every structure here ends on DFT's own forces (at most 0.06 eV/Å, or 0.08 in the other relaxed methods).", "definitions": "A cluster is heaped if an atom sits on top of others, or stands over 1.2 Å above one and clearly further from the slab, so an upright one counts. Any other is called flat, and can be tilted, puckered or even three-dimensional. Either may be a saddle. One under which a bond of the slab has parted counts apart, as reacted. Reactions, alloying and defects weren't searched for. But for their difference, the energies are of the lower of flat and heaped, and a positive binding is a gain.", "known_errors": "This method missed our own marks against measurements. In r²SCAN+rVV10, dimers' binding on metals had a median error of 47% (0.09 eV; always guessing the measured median gives 34%), too strong in 6 of 14, with the right sign in 10 of 11 changes over 0.1 eV. Lone atoms' binding, nearly all on metals, had a median error of 26% (0.53 eV; always guessing the measured median gives 15%), too strong in 21 of 26, with the right sign in 48 of 62 changes over 0.1 eV. Whether the flat cluster of six is the lower gave the observed wetting in 50 of 59 pairs, and wrongly said 'wets' in 9 and 'does not wet' in 0, while guessing that metals alone are wetted gets 50. No nitride, silica or passivated face was among these. A search of twice the effort from another seed, on 25 random pairs of this sort, ended over 0.1 eV lower for 8 of 129 structures and as much higher for 1 (by at most 1.2 eV, or 11% of that one's binding against free atoms). It found 6 forms that the first hadn't, and missed 3. With a denser mesh (and a metal one layer thicker) or a wider sheet, the binding per atom of 12 clusters of four against free atoms moved by at most 0.09 eV (2%). Heaped less flat moved by at most 0.11 eV (10% of its mean size), but for one case whose new search missed the lowest heap, by 2.0 eV.", "doubts": ["Some of these results are doubtful; see the notes after them."], "energies_eV": {"heaped less flat, for the whole cluster (positive if flat is lower)": {"r²SCAN+rVV10": 0.73, "PBEsol": 0.54, "rev-vdW-DF2": 0.6, "HSE06+D3(BJ)": 0.63}, "binding per atom, against lone adatoms": {"r²SCAN+rVV10": 1.21, "PBEsol": 1.51, "rev-vdW-DF2": 1.33, "HSE06+D3(BJ)": 1.22}, "binding of the last atom, against a lone adatom": {"r²SCAN+rVV10": 1.85, "PBEsol": 2.15, "rev-vdW-DF2": 1.93}, "energy per atom over the bulk metal": {"r²SCAN+rVV10": 2.17, "PBEsol": 2.27, "rev-vdW-DF2": 2.09}, "binding per atom, against free atoms": {"r²SCAN+rVV10": 3.82, "PBEsol": 4.85, "rev-vdW-DF2": 4.66, "HSE06+D3(BJ)": 3.79}, "binding against two clusters, of 2 and 2 atoms": {"r²SCAN+rVV10": 1.0, "PBEsol": 1.2, "rev-vdW-DF2": 0.84, "HSE06+D3(BJ)": 1.1}}, "agreement_on_the_sign": {"heaped less flat, for the whole cluster (positive if flat is lower)": "all 4 methods agree", "binding per atom, against lone adatoms": "all 4 methods agree"}, "reacted_over_the_lowest_intact_in_r²SCAN+rVV10_eV": -1.27, "structures_in_r²SCAN+rVV10": {"surface_cell_ang": [[10.85, 0.0], [-4.94, 9.09]], "flat": {"shape": "planar", "raised_atoms": 0, "distances_between_neighbours_ang": [2.12, 2.14, 2.8, 2.8, 3.14], "each_atom's_nearest_in_the_slab_ang": ["N 2.10", "N 2.20", "N 2.15", "N 2.34, Ga 2.61"], "heights_over_the_clean_slab's_highest_atom_but_H_ang": [2.02, 2.02, 1.77, 1.85], "largest_move_of_a_slab_atom_but_H_ang": 0.47, "bader_charge_e": 1.44, "atoms'_Hirshfeld_moments_muB": [0.9, -0.6, 1.3, -0.7], "moment_of_the_cell_muB": 0.0, "highest_filled_and_lowest_empty_level_on_the_mesh_from_the_vacuum_eV": [-4.25, -3.82], "binding_within_the_cluster_lifted_off_and_frozen_eV": 7.08, "binding_of_that_frozen_cluster_to_the_slab_eV": 8.21, "distance_to_its_periodic_image_ang": 7.4, "atoms_from_its_middle_ang": ["Mo -1.78 0.74 0.10", "Mo 0.18 1.55 0.11", "Mo 1.78 -0.73 -0.14", "Mo -0.19 -1.56 -0.07"], "nearest_slab_atoms_ang": ["N -2.42 1.23 -1.83", "N 2.72 -1.68 -1.82", "N 0.32 2.65 -1.79", "N -0.04 -3.16 -1.76", "Ga -1.46 -0.51 -2.08", "Ga 1.28 0.98 -2.11", "Ga 1.09 -1.95 -2.84", "N 0.17 -0.27 -3.07", "Ga 3.92 -0.45 -2.74", "Ga -1.37 2.58 -2.72"]}, "heaped": {"shape": "three-dimensional", "raised_atoms": 1, "distances_between_neighbours_ang": [2.06, 2.09, 2.84, 2.91, 2.97, 2.98], "each_atom's_nearest_in_the_slab_ang": ["N 2.52, N 2.54, Ga 2.60, Ga 2.62", "N 2.24", "Ga 4.01", "N 2.24"], "heights_over_the_clean_slab's_highest_atom_but_H_ang": [1.84, 1.85, 3.71, 1.86], "largest_move_of_a_slab_atom_but_H_ang": 0.33, "bader_charge_e": 1.15, "atoms'_Hirshfeld_moments_muB": [1.0, 1.0, -1.3, -0.9], "moment_of_the_cell_muB": 0.0, "highest_filled_and_lowest_empty_level_on_the_mesh_from_the_vacuum_eV": [-3.97, -3.56], "binding_within_the_cluster_lifted_off_and_frozen_eV": 6.94, "binding_of_that_frozen_cluster_to_the_slab_eV": 7.61, "distance_to_its_periodic_image_ang": 7.6, "atoms_from_its_middle_ang": ["Mo -0.76 1.42 -0.47", "Mo -0.33 -1.52 -0.46", "Mo -0.43 0.62 1.40", "Mo 1.51 -0.52 -0.46"], "nearest_slab_atoms_ang": ["N 2.60 -1.38 -2.22", "N -0.20 -2.91 -2.22", "N -2.55 1.57 -2.23", "N 0.13 3.03 -2.23", "Ga -1.67 -0.15 -2.33", "Ga 1.10 1.34 -2.32", "Ga 0.90 -1.59 -3.21", "Ga -1.51 2.86 -3.16", "N -0.01 0.08 -3.38"]}, "reacted": {"shape": "three-dimensional", "distances_between_neighbours_ang": [2.18, 2.32, 2.76, 2.82, 3.08], "each_atom's_nearest_in_the_slab_ang": ["Ga 2.51, Ga 2.68", "N 1.93, N 1.95, N 2.06", "N 2.02", "N 1.98"], "heights_over_the_clean_slab's_highest_atom_but_H_ang": [2.16, 0.06, 1.73, 1.81], "slab_bonds_parted": {"Ga–Ga": 4, "Ga–N": 3}, "largest_move_of_a_slab_atom_but_H_ang": 3.25, "bader_charge_e": 2.33, "atoms'_Hirshfeld_moments_muB": [0.4, -0.1, 0.9, -1.2], "moment_of_the_cell_muB": 0.0, "highest_filled_and_lowest_empty_level_on_the_mesh_from_the_vacuum_eV": [-3.96, -3.33], "distance_to_its_periodic_image_ang": 7.7, "atoms_from_its_middle_ang": ["Mo 0.57 -1.16 0.72", "Mo 1.36 -0.57 -1.38", "Mo -0.12 1.55 0.29", "Mo -1.81 0.18 0.37"], "nearest_slab_atoms_ang": ["N 0.56 1.18 -1.57", "N 0.47 -1.93 -2.46", "N -2.12 -0.36 -1.52", "N 3.25 -0.42 -2.20", "Ga 2.39 -2.84 0.28", "Ga -1.08 -2.13 -1.15", "Ga -0.85 3.83 -1.12", "Ga -1.17 0.97 -2.49", "Ga 0.16 -1.31 -4.25", "Ga 1.42 -3.69 -2.33", "Ga 1.77 2.54 -2.33", "Ga 2.94 0.19 -4.16", "Ga 4.30 1.06 -1.64", "Ga 4.24 -2.15 -2.21"]}}, "states_in_HSE06+D3(BJ)": {"flat": {"moment_of_the_cell_muB": 0.0, "highest_filled_and_lowest_empty_level_on_the_mesh_from_the_vacuum_eV": [-4.23, -3.36]}, "heaped": {"moment_of_the_cell_muB": 0.0, "highest_filled_and_lowest_empty_level_on_the_mesh_from_the_vacuum_eV": [-3.93, -3.07]}, "clean slab": {"band_edges_from_the_vacuum_on_a_2x2_mesh_through_Gamma_eV": [-6.27, -3.46]}, "D3's_part_of_heaped_less_flat_which_can_jump_with_coordination_eV": 0.28}, "lone_adatom": {"binding_against_the_free_atom_eV": {"r²SCAN+rVV10": 2.61, "PBEsol": 3.34, "rev-vdW-DF2": 3.34, "HSE06+D3(BJ)": 2.58}, "in_r²SCAN+rVV10": {"each_atom's_nearest_in_the_slab_ang": ["N 2.05, N 2.05"], "heights_over_the_clean_slab's_highest_atom_but_H_ang": [1.39], "largest_move_of_a_slab_atom_but_H_ang": 0.42, "bader_charge_e": 0.85, "atoms'_Hirshfeld_moments_muB": [2.4], "moment_of_the_cell_muB": 2.0, "highest_filled_and_lowest_empty_level_on_the_mesh_from_the_vacuum_eV": [-4.37, -3.6]}}, "free_atom's_unpaired_electrons": {"r²SCAN+rVV10": 6.0, "PBEsol": 6.0, "rev-vdW-DF2": 6.0, "HSE06+D3(BJ)": 6.0}, "bulk_metal_cohesive_energy_eV": {"r²SCAN+rVV10": 5.99, "PBEsol": 7.12, "rev-vdW-DF2": 6.76}, "clean_slab_in_r²SCAN+rVV10": {"band_edges_from_the_vacuum_on_a_2x2_mesh_through_Gamma_eV": [-5.87, -3.91]}, "other_runs": "Those of the lone adatom, the clean slab and the other references are in this pair's record of two atoms, and each smaller cluster's in its own.", "notes_on_the_results": {"doubts": ["The lone adatom is only metastable. A separate search found one that stretches or opens a bond of the surface, and is more strongly bound by 0.89 eV in r²SCAN+rVV10 (25% of its binding).", "With 3 and 4 Mo a reacted structure lies lower in r²SCAN+rVV10, so the intact ones that the energies use are only metastable.", "The program questioned the state or energy of the heaped cluster in HSE06+D3(BJ) (dispersion_reference_change)."]}, "run_times": ["relaxations with a learned potential, and not DFT, 5 runs (100 atoms): 1 to 23 s each on one shared H100.", "search for a cluster's structures on the learned potential PET-MAD-S v1.6.0 (100 atoms): 811 s on 8 vCPUs (AMD EPYC).", "search for a cluster's structures on the learned potential PET-OMat-S v1.0.0 (100 atoms): 744 s on 8 vCPUs (AMD EPYC).", "r²SCAN+rVV10 points of a first look at a cluster, in the DFT code, 12 runs (100 atoms): 291 to 562 s each on 8 vCPUs (AMD EPYC, Intel Xeon).", "r²SCAN+rVV10 points of a first look at a cluster (first steps chosen on PET-MAD-S v1.6.0, corrected to them), in the DFT code, 4 runs (100 atoms): 355 to 678 s each on 8 vCPUs (AMD EPYC).", "r²SCAN+rVV10 points of a first look at a cluster (first steps chosen on PET-OMat-S v1.0.0, corrected to them), in the DFT code, 4 runs (100 atoms): 365 to 495 s each on 8 vCPUs (AMD EPYC, Intel Xeon).", "r²SCAN+rVV10 points that relax a cluster (first steps chosen on PET-MAD-S v1.6.0, corrected to them), in the DFT code (100 atoms): 323 s on 8 vCPUs (AMD EPYC).", "r²SCAN+rVV10 points that relax a cluster, in the DFT code, 3 runs (100 atoms): 168 to 221 s each on 8 vCPUs (AMD EPYC).", "r²SCAN+rVV10 points that relax a cluster (first steps chosen on PET-OMat-S v1.0.0, corrected to them), in the DFT code, 2 runs (100 atoms): 113 to 401 s each on 8 vCPUs (AMD EPYC).", "r²SCAN+rVV10 points that relax a cluster, with the search for lower states (first steps chosen on PET-OMat-S v1.0.0, corrected to them), in the DFT code, 2 runs (100 atoms): 946 to 2,191 s each on 16 vCPUs (AMD EPYC).", "r²SCAN+rVV10 points that relax a cluster, with the search for lower states, in the DFT code, 2 runs (100 atoms): 726 to 750 s each on 16 vCPUs (AMD EPYC).", "PBEsol points that relax a cluster, with the search for lower states (first steps chosen on PET-OMat-S v1.0.0, corrected to them), in the DFT code (100 atoms): 573 s on 16 vCPUs (AMD EPYC).", "rev-vdW-DF2 points that relax a cluster, with the search for lower states (first steps chosen on PET-OMat-S v1.0.0, corrected to them), in the DFT code (100 atoms): 721 s on 16 vCPUs (AMD EPYC).", "HSE06+D3(BJ) single point of a cluster on its slab, with the search for lower states, in the DFT code, 2 runs (100 atoms): 103 to 159 s each on one H100.", "r²SCAN+rVV10 single points of a cluster lifted off its slab, with the search for lower states, in the DFT code, 2 runs (4 atoms): 218 to 443 s each on 8 vCPUs (AMD EPYC).", "PBEsol points that relax a cluster, with the search for lower states, in the DFT code (100 atoms): 397 s on 16 vCPUs (AMD EPYC).", "rev-vdW-DF2 points that relax a cluster, with the search for lower states, in the DFT code (100 atoms): 494 s on 16 vCPUs (AMD EPYC)."]}